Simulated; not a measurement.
{"material": "R-3m CaCN₂(11-20) on R-3m YOF(0001)", "family": "junctions of semiconductors and insulators", "design": {"substrate": "YOF", "film": "CaCN2", "fit": 1}, "method": "One abrupt interface between two stoichiometric slabs in vacuum, at 0 K, with the film strained to the substrate. Indices are on the axes of each space group's standard setting. Each crystal was relaxed beforehand in r²SCAN+rVV10 in VASP. The learned potential PET-MAD ranked its faces and endings, and with D3 chose the arrangement, and but for magnetic metals and some other magnets set the film's thinning and inner displacements and each slab's far face, which DFT holds as they are. r²SCAN+rVV10 in our DFT code (PAW, 480 eV, dipole correction) relaxed up to 6 Å on each side of the interface, and the same atoms of each slab alone, for up to three pairs of endings. The values are those of the pair with the highest work of separation less the cost of its two cuts, which is the potential's less what the bare slabs gain in DFT. Band edges are those of the unstrained bulk crystals in HSE06, plus any spin–orbit shift from r²SCAN in VASP, lined up by the atoms' potentials in each slab's middle, and followed to the interface along any field there.", "check_against_measurements": {"summary": "The valence offsets were compared with published measurements on 103 pairs, whatever face was measured, and the conduction offsets on 40, many of them derived from measured gaps. They were 0.91 and 0.93 eV off (root mean square). Half of the valence offsets were within 0.38 eV, but 19 missed by over 1 eV, and the worst by 3.9 eV. Sorted afterwards, those with a face that is said to be made neutral by a partly filled plane, or with a warning of a field, did no better than predicting no change, and those with a gap of over 6 eV were about 1.2 eV off. The work and the dipole are unchecked. About a fifth of the library was added after this comparison: most of its magnets, ordered alloys and semimetals, every crystal of over 24 atoms, and those with Pr, Nd or a noble gas.", "properties": {"valence offset": {"bar": "missed, with a mean error in a change of 0.92 eV, against a bar of 0.35 and 1.76 for predicting no change", "least_change_taken_as_resolved": "0.95 eV"}, "conduction offset": {"bar": "missed, with a mean error in a change of 0.70 eV, against a bar of 0.35 and 1.42 for predicting no change", "least_change_taken_as_resolved": "0.95 eV"}}}, "known_limit": "Our DFT code often warns that a k-mesh, which is shifted off Γ, lacks the crystal's symmetry. For 107 bulk crystals with that warning, the HSE06 gaps were within 0.1 eV of VASP's. Its effect on the slabs is untested.", "warnings": ["Nothing tests how far the two crystals would react in time, or whether this interface could be grown. Other faces, endings or oxygen contents can give very different values."], "substrate": {"formula": "YOF", "space_group": "R-3m", "lattice_lengths_A": [3.786, 3.786, 18.832], "face": "(0001)", "cells_in_the_ending": 1, "outer_planes_before_relaxing": "F, Y at 1.0 Å, O at 1.6 Å", "on_the_relaxed_bare_face": "each element's outermost atom lies at a depth of 0.0 Å for F, 1.1 Å for Y and 1.6 Å for O", "hse06_gap_eV": 6.66, "r2scan_rvv10_gap_without_spin_orbit_coupling_eV": 5.47, "spin_orbit_coupling_included": true, "bare_ionisation_energy_eV": 7.53, "bare_electron_affinity_eV": 0.87}, "film": {"formula": "CaCN2", "space_group": "R-3m", "lattice_lengths_A": [3.667, 3.667, 14.834], "face": "(11-20)", "cells_in_the_ending": 1, "outer_planes_before_relaxing": "CaCN₂, CaCN₂ at 1.8 Å", "on_the_relaxed_bare_face": "each element's outermost atom lies at a depth of 0.0 Å for C, 0.0 Å for N and 0.1 Å for Ca", "note": "The lattice lengths are the unstrained crystal's, and the bare levels the strained film's.", "hse06_gap_eV": 4.85, "r2scan_rvv10_gap_without_spin_orbit_coupling_eV": 3.92, "spin_orbit_coupling_included": false, "bare_ionisation_energy_eV": 5.19, "bare_electron_affinity_eV": 0.33}, "fit": "3 cells of CaCN₂(11-20) on 8 of YOF(0001), with [1-100] along [10-10], in 99.3 Å² and 264 atoms; the film is strained by +3.2% and +2.1% in the plane and −2.5% along its normal", "values": {"valence_offset_eV": 1.84, "conduction_offset_eV": 0.04, "work_of_separation_J_per_m2": 0.58, "shortest_distance_across_A": 2.24, "interface_dipole_eV": -0.5, "alignment": "between types I and II, as the two conduction edges are nearly level"}, "standard_errors": {}, "definitions": {"valence_offset_eV": "The film's valence edge less the substrate's.", "conduction_offset_eV": "The film's conduction edge less the substrate's.", "work_of_separation_J_per_m2": "The energy to part the interface into two relaxed slabs, with the film still strained.", "shortest_distance_across_A": "The shortest distance between an atom of the substrate and one of the film.", "interface_dipole_eV": "How far joining raises the film's levels against the substrate's, from where a common vacuum level puts them."}, "search": ["the learned potential PET-MAD, with D3's dispersion, relaxed 32 placings, and has a work of separation of 0.66 J/m² for this one", "YOF ends, before relaxing and in one cell of its face, in F, Y at 1.0 Å, O at 1.6 Å", "CaCN₂ ends, before relaxing and in one cell of its face, in CaCN₂, CaCN₂ at 1.8 Å"], "other_endings": [], "bonding": "shortest distance across 2.24 Å (Ca–F, the film's atom first); contacts within 1.17 times their covalent radii and 0.7 Å of both atoms' shortest: Ca–F 4.0 per nm² at 2.24–2.40 Å, N–Y 2.0 per nm² at 2.63–2.79 Å", "structure": {"cell_A": [[0.0, 6.558, 0.0], [-15.144, 0.0, 0.0], [0.0, 0.0, 50.4]], "symbols": "F Y O O Y F F Y O O Y F F Y O O Y F F Y O O Y F F Y O O Y F F Y O O Y F F Y O O Y F F Y O O Y F F Y O O Y F F Y O O Y F F Y O O Y F F Y O O Y F F Y O O Y F F Y O O Y F F Y O O Y F F Y O O Y F F Y O O Y F F Y O O Y F F Y O O Y F F Y O O Y F F Y O O Y F F Y O O Y F F Y O O Y F F Y O O Y F Ca C N N Ca C N N Ca C N N Ca C N N Ca C N N Ca C N N Ca C N N Ca C N N Ca C N N Ca C N N Ca C N N Ca C N N Ca C N N Ca C N N Ca C N N Ca C N N Ca C N N Ca C N N Ca C N N Ca C N N Ca C N N Ca C N N Ca C N N Ca C N N Ca C N N Ca C N N Ca C N N Ca C N N Ca C N N Ca C N N", "substrate_atoms": 144, "positions_from_the_learned_potential_A": [[-9.46, 1.1, 7.38], [-11.36, 2.19, 8.44], [-11.36, 0.0, 9.01], [-11.36, 2.19, 10.7], [-13.25, 3.28, 11.26], [-9.47, 1.09, 12.32], [-9.47, 3.28, 13.68], [-9.47, 1.09, 14.72], [-11.36, 2.19, 15.28], [-9.47, 1.09, 16.99], [-11.36, 2.19, 17.55], [-11.36, 0.0, 18.6], [-11.35, 2.18, 20.0], [-13.27, 3.27, 21.02], [-9.43, 1.07, 21.58], [-9.47, 3.22, 23.29], [-9.47, 1.05, 23.8], [-11.3, 2.05, 25.01], [-11.36, 4.38, 7.38], [-13.25, 5.46, 8.44], [-13.25, 3.28, 9.01], [-13.25, 5.47, 10.7], [-0.0, 0.0, 11.26], [-11.36, 4.37, 12.32], [-11.36, 6.56, 13.68], [-11.36, 4.37, 14.72], [-13.25, 5.46, 15.28], [-11.36, 4.37, 16.99], [-13.25, 5.46, 17.55], [-13.25, 3.28, 18.6], [-13.24, 5.46, 19.98], [-0.03, 6.51, 21.02], [-11.36, 4.36, 21.6], [-11.37, 0.03, 23.22], [-11.37, 4.4, 23.83], [-13.17, 5.58, 24.89], [-5.68, 1.1, 7.38], [-7.57, 2.19, 8.44], [-7.57, 0.0, 9.01], [-7.57, 2.19, 10.7], [-9.47, 3.28, 11.26], [-5.68, 1.09, 12.32], [-5.68, 3.28, 13.68], [-5.68, 1.09, 14.72], [-7.57, 2.19, 15.28], [-5.68, 1.09, 16.99], [-7.57, 2.19, 17.55], [-7.57, 0.0, 18.6], [-7.57, 2.21, 19.99], [-9.47, 3.28, 21.03], [-5.67, 1.11, 21.59], [-5.73, 3.29, 23.23], [-5.64, 1.2, 23.97], [-7.5, 2.46, 25.16], [-7.57, 4.38, 7.38], [-9.46, 5.46, 8.44], [-9.46, 3.28, 9.01], [-9.46, 5.47, 10.7], [-11.36, 0.0, 11.26], [-7.57, 4.37, 12.32], [-7.57, 6.56, 13.68], [-7.57, 4.37, 14.72], [-9.47, 5.46, 15.28], [-7.57, 4.37, 16.99], [-9.47, 5.46, 17.55], [-9.47, 3.28, 18.6], [-9.48, 5.46, 19.98], [-11.36, 6.55, 20.99], [-7.6, 4.42, 21.6], [-7.48, 0.07, 23.39], [-7.59, 4.41, 23.85], [-9.51, 5.44, 24.66], [-1.89, 1.1, 7.38], [-3.79, 2.19, 8.44], [-3.78, 0.0, 9.01], [-3.79, 2.19, 10.7], [-5.68, 3.28, 11.26], [-1.89, 1.09, 12.32], [-1.89, 3.28, 13.68], [-1.89, 1.09, 14.72], [-3.79, 2.19, 15.28], [-1.89, 1.09, 16.99], [-3.79, 2.19, 17.55], [-3.79, 0.0, 18.6], [-3.78, 2.19, 19.99], [-5.69, 3.28, 21.01], [-1.91, 1.1, 21.62], [-1.81, 3.33, 23.29], [-1.9, 1.13, 23.84], [-3.73, 2.33, 24.66], [-3.78, 4.38, 7.38], [-5.68, 5.46, 8.44], [-5.68, 3.28, 9.01], [-5.68, 5.47, 10.7], [-7.57, 0.0, 11.26], [-3.79, 4.37, 12.32], [-3.79, 6.56, 13.68], [-3.79, 4.37, 14.72], [-5.68, 5.46, 15.28], [-3.79, 4.37, 16.99], [-5.68, 5.46, 17.55], [-5.68, 3.28, 18.6], [-5.68, 5.47, 19.99], [-7.53, 0.02, 21.03], [-3.78, 4.38, 21.57], [-3.85, 0.01, 23.34], [-3.79, 4.38, 23.77], [-5.57, 4.96, 25.2], [-13.25, 1.1, 7.38], [-15.14, 2.19, 8.44], [-15.14, 0.0, 9.01], [-15.14, 2.19, 10.7], [-1.89, 3.28, 11.26], [-13.25, 1.09, 12.32], [-13.25, 3.28, 13.68], [-13.25, 1.09, 14.72], [-15.14, 2.19, 15.28], [-13.25, 1.09, 16.99], [-15.14, 2.19, 17.55], [-15.14, 0.0, 18.6], [-0.02, 2.17, 19.98], [-1.86, 3.29, 21.02], [-13.29, 1.08, 21.56], [-13.24, 3.25, 23.34], [-13.31, 1.04, 23.76], [-15.14, 1.95, 24.9], [-15.14, 4.38, 7.38], [-1.89, 5.46, 8.44], [-1.89, 3.28, 9.01], [-1.89, 5.47, 10.7], [-3.79, 0.0, 11.26], [-15.14, 4.37, 12.32], [-0.0, 6.56, 13.68], [-15.14, 4.37, 14.72], [-1.89, 5.46, 15.28], [-0.0, 4.37, 16.99], [-1.89, 5.46, 17.55], [-1.89, 3.28, 18.6], [-1.89, 5.47, 19.99], [-3.81, 0.03, 21.03], [-15.11, 4.34, 21.57], [-0.05, 6.46, 23.28], [-15.11, 4.32, 23.98], [-1.99, 5.52, 25.0], [-1.26, 2.58, 42.91], [-13.89, 0.4, 43.02], [-15.09, 0.65, 43.0], [-12.68, 0.14, 43.01], [-1.27, 5.86, 41.4], [-13.89, 3.68, 41.27], [-15.12, 3.73, 41.28], [-12.67, 3.63, 41.29], [-1.27, 2.58, 39.45], [-13.9, 0.4, 39.51], [-15.13, 0.43, 39.5], [-12.67, 0.37, 39.51], [-1.28, 5.86, 37.7], [-13.9, 3.68, 37.7], [-15.12, 3.74, 37.7], [-12.67, 3.62, 37.7], [-1.28, 2.58, 35.91], [-13.9, 0.4, 35.91], [-15.12, 0.46, 35.91], [-12.67, 0.34, 35.91], [-1.28, 5.86, 34.12], [-13.9, 3.68, 34.12], [-15.12, 3.74, 34.12], [-12.67, 3.62, 34.13], [-1.28, 2.58, 32.34], [-13.9, 0.4, 32.34], [-15.12, 0.46, 32.34], [-12.67, 0.34, 32.34], [-1.3, 5.88, 30.56], [-13.92, 3.7, 30.52], [-0.01, 3.73, 30.46], [-12.69, 3.67, 30.59], [-1.31, 2.62, 28.59], [-13.95, 0.46, 28.8], [-0.03, 0.51, 28.75], [-12.73, 0.42, 28.84], [-11.42, 1.61, 27.21], [-13.94, 3.85, 26.93], [-15.11, 4.12, 26.64], [-12.78, 3.57, 27.2], [-6.31, 0.4, 42.91], [-3.79, 4.77, 43.02], [-4.99, 5.03, 43.0], [-2.59, 4.51, 43.01], [-6.32, 3.68, 41.4], [-3.8, 1.49, 41.27], [-5.02, 1.55, 41.28], [-2.57, 1.44, 41.29], [-6.32, 0.4, 39.45], [-3.8, 4.77, 39.51], [-5.03, 4.8, 39.5], [-2.57, 4.74, 39.51], [-6.33, 3.68, 37.7], [-3.8, 1.5, 37.7], [-5.03, 1.56, 37.7], [-2.58, 1.43, 37.7], [-6.33, 0.4, 35.91], [-3.8, 4.77, 35.91], [-5.03, 4.83, 35.91], [-2.58, 4.71, 35.91], [-6.33, 3.68, 34.12], [-3.8, 1.5, 34.12], [-5.03, 1.56, 34.12], [-2.58, 1.43, 34.13], [-6.33, 0.4, 32.34], [-3.8, 4.77, 32.34], [-5.03, 4.83, 32.34], [-2.58, 4.71, 32.34], [-6.34, 3.63, 30.52], [-3.81, 1.49, 30.49], [-5.04, 1.48, 30.48], [-2.57, 1.49, 30.52], [-6.4, 0.28, 28.57], [-3.83, 4.72, 28.73], [-5.05, 4.7, 28.7], [-2.6, 4.72, 28.76], [-1.37, 5.93, 27.12], [-3.93, 1.36, 26.93], [-5.15, 1.41, 26.76], [-2.72, 1.3, 27.07], [-11.36, 4.77, 42.91], [-8.84, 2.58, 43.02], [-10.04, 2.84, 43.0], [-7.64, 2.33, 43.01], [-11.37, 1.49, 41.4], [-8.84, 5.87, 41.27], [-10.07, 5.92, 41.28], [-7.62, 5.81, 41.29], [-11.37, 4.77, 39.45], [-8.85, 2.59, 39.51], [-10.08, 2.62, 39.5], [-7.62, 2.56, 39.51], [-11.38, 1.49, 37.7], [-8.85, 5.87, 37.7], [-10.08, 5.93, 37.7], [-7.63, 5.8, 37.7], [-11.38, 4.77, 35.91], [-8.85, 2.59, 35.91], [-10.08, 2.65, 35.91], [-7.63, 2.53, 35.91], [-11.38, 1.49, 34.12], [-8.85, 5.87, 34.12], [-10.08, 5.93, 34.12], [-7.63, 5.8, 34.13], [-11.38, 4.77, 32.34], [-8.85, 2.59, 32.34], [-10.08, 2.65, 32.34], [-7.63, 2.53, 32.34], [-11.37, 1.52, 30.6], [-8.86, 5.87, 30.57], [-10.08, 5.93, 30.61], [-7.63, 5.81, 30.54], [-11.4, 4.86, 28.74], [-8.85, 2.6, 28.78], [-10.08, 2.74, 28.82], [-7.64, 2.47, 28.74], [-6.36, 3.57, 26.96], [-8.93, 5.85, 27.14], [-10.08, 6.26, 27.25], [-7.77, 5.46, 27.03]], "relaxed_positions_A": [[-9.46, 1.1, 7.38], [-11.36, 2.19, 8.44], [-11.36, 0.0, 9.01], [-11.36, 2.19, 10.7], [-13.25, 3.28, 11.26], [-9.47, 1.09, 12.32], [-9.47, 3.28, 13.68], [-9.47, 1.09, 14.72], [-11.36, 2.19, 15.28], [-9.47, 1.09, 16.99], [-11.36, 2.19, 17.55], [-11.36, 0.0, 18.6], [-11.35, 2.18, 19.97], [-13.26, 3.27, 21.01], [-9.43, 1.06, 21.57], [-9.47, 3.21, 23.27], [-9.47, 1.05, 23.79], [-11.3, 2.05, 24.97], [-11.36, 4.38, 7.38], [-13.25, 5.46, 8.44], [-13.25, 3.28, 9.01], [-13.25, 5.47, 10.7], [-0.0, 0.0, 11.26], [-11.36, 4.37, 12.32], [-11.36, 6.56, 13.68], [-11.36, 4.37, 14.72], [-13.25, 5.46, 15.28], [-11.36, 4.37, 16.99], [-13.25, 5.46, 17.55], [-13.25, 3.28, 18.6], [-13.23, 5.46, 19.95], [-0.03, 6.51, 21.01], [-11.36, 4.36, 21.58], [-11.37, 0.03, 23.19], [-11.37, 4.4, 23.81], [-13.16, 5.57, 24.84], [-5.68, 1.1, 7.38], [-7.57, 2.19, 8.44], [-7.57, 0.0, 9.01], [-7.57, 2.19, 10.7], [-9.47, 3.28, 11.26], [-5.68, 1.09, 12.32], [-5.68, 3.28, 13.68], [-5.68, 1.09, 14.72], [-7.57, 2.19, 15.28], [-5.68, 1.09, 16.99], [-7.57, 2.19, 17.55], [-7.57, 0.0, 18.6], [-7.57, 2.21, 19.97], [-9.46, 3.28, 21.02], [-5.67, 1.12, 21.56], [-5.73, 3.29, 23.2], [-5.64, 1.21, 23.96], [-7.5, 2.46, 25.13], [-7.57, 4.38, 7.38], [-9.46, 5.46, 8.44], [-9.46, 3.28, 9.01], [-9.46, 5.47, 10.7], [-11.36, 0.0, 11.26], [-7.57, 4.37, 12.32], [-7.57, 6.56, 13.68], [-7.57, 4.37, 14.72], [-9.47, 5.46, 15.28], [-7.57, 4.37, 16.99], [-9.47, 5.46, 17.55], [-9.47, 3.28, 18.6], [-9.48, 5.46, 19.95], [-11.36, 6.55, 20.98], [-7.6, 4.42, 21.58], [-7.47, 0.07, 23.37], [-7.6, 4.42, 23.83], [-9.5, 5.43, 24.6], [-1.89, 1.1, 7.38], [-3.79, 2.19, 8.44], [-3.78, 0.0, 9.01], [-3.79, 2.19, 10.7], [-5.68, 3.28, 11.26], [-1.89, 1.09, 12.32], [-1.89, 3.28, 13.68], [-1.89, 1.09, 14.72], [-3.79, 2.19, 15.28], [-1.89, 1.09, 16.99], [-3.79, 2.19, 17.55], [-3.79, 0.0, 18.6], [-3.78, 2.19, 19.96], [-5.69, 3.28, 21.0], [-1.91, 1.1, 21.6], [-1.81, 3.34, 23.27], [-1.91, 1.14, 23.82], [-3.73, 2.33, 24.61], [-3.78, 4.38, 7.38], [-5.68, 5.46, 8.44], [-5.68, 3.28, 9.01], [-5.68, 5.47, 10.7], [-7.57, 0.0, 11.26], [-3.79, 4.37, 12.32], [-3.79, 6.56, 13.68], [-3.79, 4.37, 14.72], [-5.68, 5.46, 15.28], [-3.79, 4.37, 16.99], [-5.68, 5.46, 17.55], [-5.68, 3.28, 18.6], [-5.68, 5.47, 19.96], [-7.53, 0.03, 21.02], [-3.77, 4.38, 21.55], [-3.86, 0.01, 23.31], [-3.78, 4.39, 23.76], [-5.55, 4.94, 25.18], [-13.25, 1.1, 7.38], [-15.14, 2.19, 8.44], [-15.14, 0.0, 9.01], [-15.14, 2.19, 10.7], [-1.89, 3.28, 11.26], [-13.25, 1.09, 12.32], [-13.25, 3.28, 13.68], [-13.25, 1.09, 14.72], [-15.14, 2.19, 15.28], [-13.25, 1.09, 16.99], [-15.14, 2.19, 17.55], [-15.14, 0.0, 18.6], [-0.02, 2.17, 19.95], [-1.85, 3.29, 21.01], [-13.29, 1.08, 21.54], [-13.24, 3.25, 23.31], [-13.31, 1.04, 23.75], [-15.14, 1.95, 24.87], [-15.14, 4.38, 7.38], [-1.89, 5.46, 8.44], [-1.89, 3.28, 9.01], [-1.89, 5.47, 10.7], [-3.79, 0.0, 11.26], [-15.14, 4.37, 12.32], [0.0, 6.56, 13.68], [-15.14, 4.37, 14.72], [-1.89, 5.46, 15.28], [0.0, 4.37, 16.99], [-1.89, 5.46, 17.55], [-1.89, 3.28, 18.6], [-1.89, 5.47, 19.97], [-3.81, 0.03, 21.02], [-15.1, 4.34, 21.54], [-0.05, 6.46, 23.26], [-15.1, 4.32, 23.98], [-1.99, 5.53, 24.97], [-1.26, 2.58, 42.82], [-13.88, 0.4, 42.93], [-15.09, 0.65, 42.91], [-12.68, 0.14, 42.92], [-1.27, 5.86, 41.31], [-13.89, 3.68, 41.18], [-15.12, 3.73, 41.19], [-12.66, 3.63, 41.2], [-1.27, 2.58, 39.36], [-13.89, 0.4, 39.42], [-15.13, 0.43, 39.41], [-12.66, 0.37, 39.42], [-1.28, 5.86, 37.61], [-13.9, 3.68, 37.61], [-15.12, 3.74, 37.61], [-12.67, 3.62, 37.61], [-1.28, 2.58, 35.82], [-13.9, 0.4, 35.82], [-15.12, 0.46, 35.82], [-12.67, 0.34, 35.82], [-1.28, 5.86, 34.03], [-13.9, 3.68, 34.03], [-15.12, 3.74, 34.03], [-12.67, 3.62, 34.04], [-1.28, 2.58, 32.25], [-13.9, 0.4, 32.25], [-15.12, 0.46, 32.25], [-12.67, 0.34, 32.25], [-1.3, 5.88, 30.51], [-13.92, 3.69, 30.45], [-0.0, 3.72, 30.39], [-12.69, 3.66, 30.51], [-1.31, 2.62, 28.56], [-13.96, 0.45, 28.74], [-0.04, 0.5, 28.69], [-12.73, 0.41, 28.78], [-11.44, 1.61, 27.17], [-13.95, 3.86, 26.89], [-15.12, 4.14, 26.61], [-12.79, 3.56, 27.14], [-6.31, 0.4, 42.82], [-3.79, 4.77, 42.93], [-4.99, 5.02, 42.91], [-2.58, 4.51, 42.92], [-6.32, 3.67, 41.31], [-3.79, 1.49, 41.18], [-5.02, 1.54, 41.19], [-2.57, 1.44, 41.2], [-6.32, 0.4, 39.36], [-3.8, 4.77, 39.42], [-5.03, 4.8, 39.41], [-2.57, 4.74, 39.42], [-6.33, 3.68, 37.61], [-3.8, 1.49, 37.61], [-5.02, 1.55, 37.61], [-2.57, 1.43, 37.61], [-6.33, 0.4, 35.82], [-3.8, 4.77, 35.82], [-5.02, 4.83, 35.82], [-2.57, 4.71, 35.82], [-6.33, 3.68, 34.03], [-3.8, 1.49, 34.03], [-5.02, 1.55, 34.03], [-2.57, 1.43, 34.04], [-6.33, 0.4, 32.25], [-3.8, 4.77, 32.25], [-5.02, 4.83, 32.25], [-2.57, 4.71, 32.25], [-6.34, 3.63, 30.47], [-3.81, 1.48, 30.41], [-5.04, 1.46, 30.38], [-2.58, 1.49, 30.44], [-6.42, 0.27, 28.53], [-3.84, 4.71, 28.68], [-5.06, 4.7, 28.65], [-2.61, 4.72, 28.71], [-1.4, 5.93, 27.1], [-3.94, 1.35, 26.88], [-5.16, 1.4, 26.7], [-2.72, 1.32, 27.02], [-11.36, 4.77, 42.82], [-8.84, 2.58, 42.93], [-10.04, 2.84, 42.91], [-7.63, 2.32, 42.92], [-11.37, 1.49, 41.31], [-8.84, 5.86, 41.18], [-10.07, 5.91, 41.19], [-7.62, 5.81, 41.2], [-11.37, 4.77, 39.36], [-8.85, 2.59, 39.42], [-10.08, 2.61, 39.41], [-7.61, 2.56, 39.42], [-11.37, 1.49, 37.61], [-8.85, 5.86, 37.61], [-10.07, 5.92, 37.61], [-7.62, 5.8, 37.61], [-11.37, 4.77, 35.82], [-8.85, 2.59, 35.82], [-10.07, 2.65, 35.82], [-7.62, 2.52, 35.82], [-11.37, 1.49, 34.03], [-8.85, 5.86, 34.03], [-10.07, 5.92, 34.03], [-7.62, 5.8, 34.04], [-11.37, 4.77, 32.25], [-8.85, 2.59, 32.25], [-10.07, 2.65, 32.25], [-7.62, 2.52, 32.25], [-11.37, 1.52, 30.53], [-8.85, 5.86, 30.49], [-10.08, 5.93, 30.52], [-7.62, 5.8, 30.47], [-11.39, 4.86, 28.67], [-8.86, 2.6, 28.72], [-10.08, 2.74, 28.75], [-7.64, 2.45, 28.69], [-6.36, 3.55, 26.94], [-8.94, 5.85, 27.09], [-10.09, 6.28, 27.17], [-7.78, 5.44, 26.99]], "largest_force_eV_per_A": 0.079}, "notes_on_the_results": {"warnings": ["In the slab of CaCN₂, the elements' potentials have shifted from the bulk's by amounts that differ by 0.28 eV, and their mean places its edges."]}, "run_times": ["structure search with the learned potential PET-MAD and D3 (264 atoms): 1,140 s on 16 vCPUs (AMD EPYC).", "r²SCAN+rVV10 potentials and edges of a bulk crystal in our DFT code, 2 runs (4 to 6 atoms): 5 to 11 s each on 16 vCPUs (AMD EPYC).", "HSE06 band edges of a bulk crystal in our DFT code, 2 runs (4 to 6 atoms): 8 to 9 s each on 16 vCPUs (AMD EPYC, Intel Xeon).", "r²SCAN+rVV10 relaxation of a slab in our DFT code, 3 runs (120 to 264 atoms): 187 to 2,503 s each on 16 vCPUs (Intel Xeon).", "r²SCAN+rVV10 single point of a slab in our DFT code, 3 runs (120 to 264 atoms): 71 to 521 s each on 16 vCPUs (Intel Xeon)."]}